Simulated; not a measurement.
{"formula": "FrCeAgTe3", "space_group": "P2_1/m", "property": "orbital make-up of the electronic states", "method": {"name": "r²SCAN+rVV10, with Löwdin's projections of the states", "program": "our DFT code", "known_error": "In our tests on 61 crystals, our DFT code and VASP agreed within 0.05 eV on a centre and 1 point on a share nine times in ten, but another choice of orbitals often changes a share by 10 to 60% of itself, and typically moves a centre by 0.1 eV, or by 0.3 for an early metal's d and 0.7 for a metal's p."}, "notes": ["Our DFT code projects the states on free atoms' orbitals, made orthogonal by Löwdin's method, and our own script averages over energy, so counts and shares are approximate.", "A shell's centre is the mean energy of the middle 80% of its filled states, over all its element's atoms, and its marks are the means around their 10% and 90% points. Its count includes its share of the bonds, so a formally empty shell has one too.", "Energies are from the valence-band top, and states are counted down to −12 eV, or −17 for Ce 5d, Te 5s and Te 5p. A shell may have gaps between its marks, so its centre is a mean and needn't be a level. Weight in a distant band can pull a mark far out, and the centre too.", "The shares of the highest filled and the lowest empty state are means over any states that are degenerate with them. Those within 0.3 eV can differ, since a flatter band nearby can outweigh that state.", "The rest of the states lies in shells that aren't named, such as most elements' outer s, or in no orbital, as between the atoms. Most metals' empty p shells aren't projected on, so their neighbours' counts and shares take in part of that weight.", "The d shell of Ce is wide enough to take in part of the neighbours' states, so its weight in the filled states can be too high.", "These states are calculated without spin–orbit coupling, which would split Ce 4f and Te 5p, and could mix or swap the make-up of the band edges.", "The remaining notes are on the crystal's structure and ground state.", "Nearly all the compounds of Fr from which the hull is built are copies of like elements' compounds, so a missing competing phase is likelier than usual.", "r²SCAN leaves the 4f electron of trivalent Ce at the Fermi level, which can make an insulator a metal. A partly filled 4f shell has several states in r²SCAN, and a calculation can end in one that is up to 0.1 eV per atom above the lowest.", "The ground state's two gaps alone don't show whether spin–orbit coupling has inverted the bands.", "r²SCAN+rVV10 puts Cu's and Ag's filled d levels too high, so such a compound's gap is typically 0.6 to 1.1 eV too narrow, and can close."], "caution": "The crystal's structure or ground state is in some doubt; see the notes after the results.", "structure": {"cell": {"a": 10.057, "b": 4.543, "c": 10.906, "beta": 112.1}, "sites": [["Fr", "2e", 0.2268, 0.25, 0.2625], ["Ag", "2e", 0.0796, 0.25, 0.5959], ["Ce", "2e", 0.6881, 0.25, 0.1558], ["Te", "2e", 0.1153, 0.25, 0.8661], ["Te", "2e", 0.5265, 0.25, 0.8494], ["Te", "2e", 0.7746, 0.25, 0.4509]], "relaxed_in": "r²SCAN+rVV10", "starting_structure": "a guess, made by putting other elements into another crystal's structure, with its cell estimated from like compounds, by learned potentials and a fit to DFT's volumes"}, "values": {"filled_shells": {"Ag 4d": {"electrons_per_atom": 9.9, "centre_eV": -4.02, "lower_mark_eV": -4.6, "upper_mark_eV": -2.5}, "Ce 5d": {"electrons_per_atom": 2.2, "centre_eV": null, "lower_mark_eV": null, "upper_mark_eV": -1.2}, "Ce 4f": {"electrons_per_atom": 1.1, "centre_eV": -0.99, "lower_mark_eV": -1.8, "upper_mark_eV": -0.4}, "Te 5s": {"electrons_per_atom": 1.7, "centre_eV": -10.53, "lower_mark_eV": -10.9, "upper_mark_eV": -9.0}, "Te 5p": {"electrons_per_atom": 4.6, "centre_eV": -1.9, "lower_mark_eV": -3.7, "upper_mark_eV": -0.8}}, "shares_within_0.3_eV_of_the_valence_band_top_percent": {"Te 5p": 61, "Ce 4f": 17, "Ag 4d": 14, "Ce 5d": 6, "the rest": 2}, "shares_within_0.3_eV_of_the_conduction_band_bottom_percent": {"Ce 4f": 96, "Te 5p": 2, "Ce 5d": 1, "the rest": 1}, "shares_of_the_highest_filled_state_percent": {"Te 5p": 56, "Ce 4f": 24, "Ag 4d": 13, "Ce 5d": 5, "the rest": 1}, "shares_of_the_lowest_empty_state_percent": {"Ce 4f": 99}}, "ground_state": {"method": "r²SCAN+rVV10", "program": "our DFT code", "energy_above_hull_meV_per_atom": 38, "magnetic_order": "none"}, "notes_on_the_results": {"notes": ["Part of Ce 5d lies far down, among the s bands, which pull its lower mark down to −9.3 eV, and can pull its centre too, which comes out at −2.83 eV, so neither is given as a value.", "The remaining notes are on the crystal's structure and ground state.", "Its Ce comes out tetravalent, with no moment, which is doubtful in a compound without N, O, F or Cl: in our tests Ce was trivalent in all 30 such compounds that had a gap and a measured structure, though most of their formulas ask for that. So the real crystal, if it exists, may have moments on Ce, and then a narrower gap or none, whatever the method's usual error."]}, "run_times": {"this_property": ["Our DFT code, r²SCAN+rVV10 single point with density of states (12 atoms, 84 k-points, 432-point k-mesh for the density of states): 80 s on 16 vCPUs (Intel Xeon)."]}}